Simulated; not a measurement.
{"material": "P6/mmm ScB₂(10-11) on I-42d CuBSe₂(101)", "family": "metals on semiconductors and insulators", "design": {"substrate": "CuBSe2", "film": "ScB2", "fit": 1}, "method": "One abrupt interface between two stoichiometric slabs in vacuum, at 0 K, with the film strained to the substrate. Indices are on the axes of each space group's standard setting. Each crystal was relaxed beforehand in r²SCAN+rVV10 in VASP. The learned potential PET-MAD ranked its faces and endings, and with D3 chose the arrangement, and but for magnetic metals and some other magnets set the film's thinning and inner displacements and each slab's far face, which DFT holds as they are. r²SCAN+rVV10 in our DFT code (PAW, 480 eV, dipole correction) relaxed up to 6 Å on each side of the interface, and the same atoms of each slab alone, for up to three pairs of endings. The values are those of the pair with the highest work of separation less the cost of its two cuts, which is the potential's less what the bare slabs gain in DFT. Band edges are those of the unstrained bulk crystals in HSE06, plus any spin–orbit shift from r²SCAN in VASP, lined up by the atoms' potentials in each slab's middle, and followed to the interface along any field there.", "check_against_measurements": {"summary": "The barriers were compared with published measurements on 249 pairs, whatever face was measured and with a pair's two barriers related by its measured gap, and were 0.45 eV off for electrons and 0.53 for holes (root mean square), with the largest misses on wide gaps. Their differences between two substrates under one metal beat predicting none, though for electrons only narrowly without the gaps of over 5 eV, but those between two metals on one substrate didn't: they were 0.44 eV off against 0.38, though 70% of those measured at 0.2 eV or more had the right sign. The works were compared with those of 62 pairs, mostly from liquid drops on ceramics or glass and then raised by 28% (the median by which the solid metals' calculated surface energies exceed their liquids' measured surface tensions), and were 0.76 J/m² too high on average, most of all on nitrides, SiC and diamond, and their differences were worse than predicting none (1.04 against 0.54 J/m²). The dipole is unchecked. Where two metals' barriers were calculated to differ by 0.65 eV or more, the measured difference was typically a third of that, so a ranking of metals is the calculation's, and may not hold in real contacts. The 25 electron barriers that were calculated at 0.6 eV or less, with 1.5 eV or more for holes, were 0.5 eV too low on average. About a fifth of the library was added after this comparison: most of its magnets, ordered alloys and semimetals, every crystal of over 24 atoms, and those with Pr, Nd or a noble gas. Eleven electron barriers with those metals, seven of them Cr's, were then 0.77 eV off, or 0.43 without Cr on BN, which was 2.2 eV too low. Three more were stopped unfinished.", "properties": {"electron barrier": {"bar": "missed, with an error in a change of substrate of 0.63 eV, against a bar of 0.40 and 1.31 for predicting no change", "least_change_taken_as_resolved": "0.65 eV"}, "hole barrier": {"bar": "missed, with an error in a change of substrate of 0.80 eV, against a bar of 0.40 and 1.71 for predicting no change", "least_change_taken_as_resolved": "0.8 eV"}}, "failed": {"a barrier's change between two metals on one substrate": "an error of 0.44 eV, against a bar of 0.40 and 0.38 for predicting no change", "work of separation": "an error in a change of 1.04 J/m², against a bar of 0.45 and 0.54 for predicting no change"}}, "known_limit": "Against measurements of liquid metals on crystals with a gap, this method's works of separation did worse than predicting no change. They are those of ideal, clean faces, and can be many times the measured ones, above all on diamond, SiC and nitrides. Our DFT code often warns that a k-mesh, which is shifted off Γ, lacks the crystal's symmetry. For 107 bulk crystals with that warning, the HSE06 gaps were within 0.1 eV of VASP's. Its effect on the slabs is untested.", "warnings": ["Nothing tests how far the two crystals would react in time, or whether this interface could be grown. Other faces, endings or oxygen contents can give very different values."], "caution": "Some of these results are doubtful; see the notes after them.", "substrate": {"formula": "CuBSe2", "space_group": "I-42d", "lattice_lengths_A": [5.273, 5.273, 9.643], "face": "(101)", "cells_in_the_ending": 1, "outer_planes_before_relaxing": "Cu, Se at 0.6 Å, Cu at 1.2 Å, Se at 1.9 Å", "on_the_relaxed_bare_face": "each element's outermost atom lies at a depth of 0.0 Å for Se, 0.3 Å for Cu and 1.9 Å for B", "hse06_gap_eV": 2.34, "r2scan_rvv10_gap_without_spin_orbit_coupling_eV": 1.66, "spin_orbit_coupling_included": true, "bare_ionisation_energy_eV": 5.24, "bare_electron_affinity_eV": 2.89}, "film": {"formula": "ScB2", "space_group": "P6/mmm", "lattice_lengths_A": [3.143, 3.143, 3.53], "face": "(10-11)", "cells_in_the_ending": 1, "outer_planes_before_relaxing": "B, Sc at 0.4 Å, B at 0.7 Å, B at 2.2 Å", "on_the_relaxed_bare_face": "each element's outermost atom lies at a depth of 0.0 Å for B and 0.1 Å for Sc", "note": "The lattice lengths are the unstrained crystal's, and the bare levels the strained film's.", "bare_work_function_eV": 3.83}, "fit": "6 cells of ScB₂(10-11) on 3 of CuBSe₂(101), with [1-210] along [1-3-1], in 86.9 Å² and 204 atoms; the film is strained by +2.6% and +0.8% in the plane and −0.3% along its normal", "values": {"electron_barrier_eV": 1.56, "hole_barrier_eV": 0.78, "work_of_separation_J_per_m2": 2.01, "shortest_distance_across_A": 1.99, "interface_dipole_eV": -0.63}, "standard_errors": {}, "definitions": {"electron_barrier_eV": "The substrate's conduction edge less the Fermi level.", "hole_barrier_eV": "The Fermi level less the substrate's valence edge.", "work_of_separation_J_per_m2": "The energy to part the interface into two relaxed slabs, with the film still strained.", "shortest_distance_across_A": "The shortest distance between an atom of the substrate and one of the film.", "interface_dipole_eV": "How far joining raises the film's levels against the substrate's, from where a common vacuum level puts them."}, "search": ["the learned potential PET-MAD, with D3's dispersion, relaxed 64 placings of 2 pairs of endings, and has a work of separation of 2.26 J/m² for this one", "CuBSe₂ ends, before relaxing and in one cell of its face, in Cu, Se at 0.6 Å, Cu at 1.2 Å, Se at 1.9 Å", "ScB₂ ends, before relaxing and in one cell of its face, in B, Sc at 0.4 Å, B at 0.7 Å, B at 2.2 Å"], "other_endings": ["in the same DFT with CuBSe₂ ending in Se, B at 0.4 Å, Se at 0.9 Å, B at 1.5 Å, which ranks 0.54 J/m² behind: electron barrier 1.29 eV, hole barrier 1.05 eV, dipole −0.86 eV and work of separation 1.47 J/m², with a bare ionisation energy of 5.74 eV for CuBSe₂ and B–B nearest across (its joined cell's furthest atom, of B, moved 1.14 Å; less sure, for the start of a reaction or of mixing)"], "bonding": "shortest distance across 1.99 Å (B–Cu, the film's atom first); contacts within 1.17 times their covalent radii and 0.7 Å of both atoms' shortest: B–Cu 12.7 per nm² at 1.99–2.38 Å, B–Se 1.2 per nm² at 2.07 Å, Sc–Cu 1.2 per nm² at 2.74 Å, Sc–Se 4.6 per nm² at 2.80–3.07 Å", "structure": {"cell_A": [[7.91, 5.495, 0.0], [-7.91, 5.495, 0.0], [0.0, 0.0, 43.2]], "symbols": "Se B Se B Se Cu Se Cu Se B Se B Se Cu Se Cu Se B Se B Se Cu Se Cu Se B Se B Se Cu Se Cu Se B Se B Se Cu Se Cu Se B Se B Se Cu Se Cu Se B Se B Se Cu Se Cu Se B Se B Se Cu Se Cu Se B Se B Se Cu Se Cu Se B Se B Se Cu Se Cu Se B Se B Se Cu Se Cu Se B Se B Se Cu Se Cu B Sc B B Sc B B Sc B B Sc B B Sc B B Sc B B Sc B B Sc B B Sc B B Sc B B Sc B B Sc B B Sc B B Sc B B Sc B B Sc B B Sc B B Sc B B Sc B B Sc B B Sc B B Sc B B Sc B B Sc B B Sc B B Sc B B Sc B B Sc B B Sc B B Sc B B Sc B B Sc B B Sc B B Sc B B Sc B B Sc B", "substrate_atoms": 96, "positions_from_the_learned_potential_A": [[1.28, 6.02, 6.6], [0.29, 7.49, 7.48], [1.09, 9.31, 7.3], [2.63, 5.41, 8.02], [-1.4, 7.13, 8.41], [2.58, 8.97, 9.15], [-3.71, 5.07, 9.77], [0.0, 6.79, 10.31], [1.32, 8.59, 11.12], [-0.0, 10.15, 11.5], [-1.56, 6.36, 12.06], [2.64, 8.05, 12.64], [-3.96, 4.12, 13.01], [-0.0, 5.93, 13.8], [1.56, 7.62, 14.38], [-0.0, 9.31, 14.96], [-1.32, 5.62, 15.75], [2.64, 7.2, 16.11], [-4.2, 3.39, 16.69], [-5.27, 5.08, 17.27], [1.32, 6.65, 17.63], [-0.0, 8.46, 18.43], [-6.33, 4.69, 18.99], [2.62, 6.33, 19.59], [-1.39, 8.12, 20.29], [-5.23, 4.25, 20.7], [1.12, 5.81, 21.33], [0.03, 7.53, 21.69], [1.18, 9.26, 21.99], [-4.01, 6.03, 23.99], [-0.77, 7.32, 23.5], [-6.24, 4.59, 24.12], [-3.99, 6.02, 6.6], [-4.98, 7.49, 7.48], [3.73, 3.81, 7.3], [-2.64, 5.41, 8.02], [1.24, 1.63, 8.41], [-2.69, 8.97, 9.15], [6.84, 5.07, 9.77], [-5.27, 6.79, 10.31], [3.95, 3.1, 11.12], [2.63, 4.66, 11.5], [1.08, 0.86, 12.06], [-2.64, 8.05, 12.64], [-1.32, 9.62, 13.01], [-5.27, 5.93, 13.8], [-3.71, 7.62, 14.38], [2.64, 3.82, 14.96], [-6.59, 5.62, 15.75], [-2.64, 7.2, 16.11], [-1.56, 8.89, 16.69], [5.27, 5.08, 17.27], [-3.96, 6.65, 17.63], [2.64, 2.97, 18.43], [4.2, 4.68, 19.0], [-2.71, 6.3, 19.62], [1.2, 2.59, 20.25], [5.24, 4.23, 20.74], [-4.17, 5.91, 21.45], [2.53, 2.11, 21.71], [3.73, 3.76, 22.13], [-0.8, 10.25, 23.66], [1.55, 1.71, 23.51], [-2.86, 8.36, 23.77], [6.56, 6.02, 6.6], [-2.35, 1.99, 7.48], [-1.55, 3.81, 7.3], [-0.01, 10.91, 8.02], [3.87, 7.13, 8.41], [-0.06, 3.47, 9.15], [1.57, 5.07, 9.77], [5.28, 6.79, 10.31], [-1.32, 3.1, 11.12], [-2.64, 4.66, 11.5], [3.71, 6.36, 12.06], [-0.0, 2.55, 12.64], [1.32, 4.12, 13.01], [5.27, 5.93, 13.8], [-1.08, 2.13, 14.38], [-2.64, 3.82, 14.96], [3.96, 5.62, 15.75], [-0.0, 1.7, 16.11], [1.08, 3.39, 16.69], [-0.0, 5.08, 17.27], [-1.32, 1.16, 17.63], [-2.64, 2.97, 18.43], [-1.1, 4.67, 19.01], [-0.17, 0.74, 19.7], [3.96, 8.13, 20.36], [-0.05, 4.19, 20.74], [6.27, 5.85, 21.6], [-2.74, 2.15, 22.0], [-1.41, 3.77, 22.3], [2.07, 5.29, 23.64], [3.68, 7.44, 23.57], [0.1, 3.59, 24.13], [1.17, 5.01, 36.6], [0.98, 2.52, 36.49], [-0.47, 4.56, 36.15], [-1.16, 5.52, 34.68], [1.32, 4.81, 34.26], [1.16, 2.29, 33.97], [0.52, 3.19, 32.52], [-0.97, 5.25, 32.17], [1.51, 4.56, 31.82], [0.86, 5.47, 30.39], [0.7, 2.95, 30.03], [-0.78, 5.01, 29.67], [2.52, 3.17, 28.24], [1.04, 5.24, 27.88], [0.9, 2.68, 27.54], [0.2, 3.63, 26.18], [2.7, 2.96, 25.69], [1.23, 4.97, 25.49], [-1.46, 3.18, 36.6], [6.26, 6.18, 36.49], [-3.11, 2.72, 36.15], [-3.8, 3.69, 34.68], [-1.32, 2.98, 34.26], [6.43, 5.95, 33.97], [5.79, 6.85, 32.52], [-3.61, 3.42, 32.17], [-1.13, 2.72, 31.82], [-1.78, 3.64, 30.39], [5.97, 6.61, 30.04], [-3.43, 3.16, 29.67], [-0.11, 1.33, 28.26], [-1.59, 3.4, 27.94], [6.16, 6.36, 27.56], [-2.37, 1.79, 26.14], [0.01, 1.11, 25.75], [-1.4, 3.14, 25.61], [-2.78, 7.76, 36.6], [-2.97, 5.27, 36.49], [-4.43, 7.3, 36.15], [2.79, 2.77, 34.68], [-2.63, 7.56, 34.26], [-2.8, 5.04, 33.97], [-3.43, 5.93, 32.52], [2.99, 2.5, 32.17], [-2.44, 7.3, 31.82], [-3.1, 8.21, 30.39], [-3.26, 5.69, 30.02], [3.16, 2.26, 29.68], [-1.43, 5.91, 28.24], [-2.93, 7.96, 27.95], [-3.07, 5.41, 27.53], [-3.72, 6.35, 26.09], [-1.27, 5.67, 25.66], [-2.78, 7.77, 25.65], [3.81, 6.85, 36.6], [3.62, 4.35, 36.49], [2.17, 6.39, 36.15], [1.47, 7.35, 34.68], [3.96, 6.65, 34.26], [3.8, 4.12, 33.97], [3.16, 5.02, 32.52], [1.67, 7.08, 32.17], [4.15, 6.39, 31.82], [3.5, 7.3, 30.39], [3.33, 4.78, 30.02], [1.85, 6.83, 29.66], [5.16, 5.0, 28.25], [3.67, 7.06, 27.88], [3.52, 4.53, 27.52], [2.88, 5.46, 26.06], [5.33, 4.76, 25.77], [3.99, 6.77, 25.49], [-5.42, 5.93, 36.6], [2.3, 8.93, 36.49], [-7.06, 5.47, 36.15], [0.16, 0.94, 34.68], [-5.27, 5.73, 34.26], [2.48, 8.7, 33.97], [1.84, 9.6, 32.52], [0.35, 0.67, 32.17], [-5.08, 5.47, 31.82], [-5.73, 6.38, 30.39], [2.02, 9.35, 30.02], [0.54, 0.43, 29.68], [-4.06, 4.06, 28.23], [-5.55, 6.14, 27.91], [2.21, 9.08, 27.52], [-6.39, 4.52, 26.15], [-3.86, 3.79, 25.7], [-5.33, 5.81, 25.59], [-0.14, 9.59, 36.6], [-0.33, 7.1, 36.49], [-1.79, 9.14, 36.15], [5.43, 4.6, 34.68], [0.0, 9.39, 34.26], [-0.16, 6.87, 33.97], [-0.8, 7.77, 32.52], [5.62, 4.33, 32.17], [0.19, 9.14, 31.82], [-0.46, 10.05, 30.39], [-0.62, 7.52, 30.03], [5.8, 4.09, 29.69], [1.2, 7.73, 28.23], [-0.28, 9.81, 27.93], [-0.44, 7.27, 27.52], [-1.14, 8.24, 26.24], [1.3, 7.51, 25.62], [-0.16, 9.63, 25.54]], "relaxed_positions_A": [[1.28, 6.02, 6.6], [0.29, 7.49, 7.48], [1.09, 9.31, 7.3], [2.63, 5.41, 8.02], [-1.4, 7.13, 8.41], [2.58, 8.97, 9.15], [-3.71, 5.07, 9.77], [0.0, 6.79, 10.31], [1.32, 8.59, 11.12], [-0.0, 10.15, 11.5], [-1.56, 6.36, 12.06], [2.64, 8.05, 12.64], [-3.96, 4.12, 13.01], [0.0, 5.93, 13.8], [1.56, 7.62, 14.38], [0.0, 9.31, 14.96], [-1.32, 5.62, 15.75], [2.64, 7.2, 16.11], [-4.2, 3.39, 16.69], [-5.27, 5.08, 17.27], [1.32, 6.65, 17.63], [0.0, 8.46, 18.43], [-6.32, 4.68, 18.99], [2.62, 6.33, 19.58], [-1.39, 8.13, 20.27], [-5.22, 4.25, 20.71], [1.09, 5.82, 21.3], [-0.0, 7.55, 21.68], [1.2, 9.26, 22.01], [-4.06, 6.09, 24.05], [-0.83, 7.39, 23.48], [-6.24, 4.6, 24.15], [-3.99, 6.02, 6.6], [-4.98, 7.49, 7.48], [3.73, 3.81, 7.3], [-2.64, 5.41, 8.02], [1.24, 1.63, 8.41], [-2.69, 8.97, 9.15], [6.84, 5.07, 9.77], [-5.27, 6.79, 10.31], [3.95, 3.1, 11.12], [2.63, 4.66, 11.5], [1.08, 0.86, 12.06], [-2.64, 8.05, 12.64], [-1.32, 9.62, 13.01], [-5.27, 5.93, 13.8], [-3.71, 7.62, 14.38], [2.64, 3.82, 14.96], [-6.59, 5.62, 15.75], [-2.64, 7.2, 16.11], [-1.56, 8.89, 16.69], [5.27, 5.08, 17.27], [-3.96, 6.65, 17.63], [2.64, 2.97, 18.43], [4.2, 4.67, 18.98], [-2.71, 6.3, 19.62], [1.18, 2.58, 20.23], [5.23, 4.22, 20.73], [-4.17, 5.92, 21.44], [2.52, 2.11, 21.69], [3.72, 3.77, 22.09], [-0.82, 10.14, 23.69], [1.55, 1.7, 23.49], [-2.96, 8.38, 23.8], [6.56, 6.02, 6.6], [-2.35, 1.99, 7.48], [-1.55, 3.81, 7.3], [-0.01, 10.91, 8.02], [3.87, 7.13, 8.41], [-0.06, 3.47, 9.15], [1.57, 5.07, 9.77], [5.28, 6.79, 10.31], [-1.32, 3.1, 11.12], [-2.64, 4.66, 11.5], [3.71, 6.36, 12.06], [0.0, 2.55, 12.64], [1.32, 4.12, 13.01], [5.27, 5.93, 13.8], [-1.08, 2.13, 14.38], [-2.64, 3.82, 14.96], [3.96, 5.62, 15.75], [0.0, 1.7, 16.11], [1.08, 3.39, 16.69], [0.0, 5.08, 17.27], [-1.32, 1.16, 17.63], [-2.64, 2.97, 18.43], [-1.11, 4.66, 18.99], [-0.19, 0.73, 19.7], [3.97, 8.12, 20.37], [-0.06, 4.18, 20.72], [6.26, 5.82, 21.61], [-2.76, 2.11, 22.0], [-1.42, 3.75, 22.3], [1.83, 5.33, 23.61], [3.66, 7.39, 23.62], [0.09, 3.58, 24.15], [1.2, 4.99, 36.67], [1.0, 2.5, 36.56], [-0.45, 4.53, 36.22], [-1.14, 5.5, 34.75], [1.34, 4.79, 34.33], [1.18, 2.27, 34.04], [0.54, 3.16, 32.59], [-0.95, 5.23, 32.24], [1.53, 4.53, 31.88], [0.88, 5.44, 30.45], [0.71, 2.93, 30.07], [-0.76, 4.98, 29.73], [2.54, 3.15, 28.31], [1.06, 5.21, 27.91], [0.91, 2.66, 27.59], [0.21, 3.62, 26.23], [2.7, 2.94, 25.72], [1.25, 4.98, 25.55], [-1.44, 3.16, 36.67], [6.28, 6.16, 36.56], [-3.09, 2.7, 36.22], [-3.78, 3.66, 34.75], [-1.3, 2.96, 34.33], [6.45, 5.93, 34.04], [5.81, 6.83, 32.59], [-3.59, 3.39, 32.24], [-1.11, 2.7, 31.88], [-1.76, 3.61, 30.45], [5.99, 6.59, 30.09], [-3.41, 3.14, 29.73], [-0.1, 1.32, 28.32], [-1.59, 3.39, 27.99], [6.18, 6.34, 27.62], [-2.36, 1.78, 26.22], [0.01, 1.1, 25.78], [-1.39, 3.14, 25.67], [-2.76, 7.74, 36.67], [-2.95, 5.24, 36.56], [-4.41, 7.28, 36.22], [2.81, 2.75, 34.75], [-2.61, 7.54, 34.33], [-2.78, 5.01, 34.04], [-3.41, 5.91, 32.59], [3.01, 2.48, 32.24], [-2.42, 7.28, 31.88], [-3.08, 8.19, 30.45], [-3.24, 5.67, 30.07], [3.18, 2.23, 29.74], [-1.42, 5.89, 28.3], [-2.92, 7.95, 28.0], [-3.06, 5.42, 27.6], [-3.71, 6.34, 26.19], [-1.24, 5.66, 25.67], [-2.77, 7.75, 25.68], [3.83, 6.82, 36.67], [3.64, 4.33, 36.56], [2.19, 6.36, 36.22], [1.49, 7.33, 34.75], [3.98, 6.62, 34.33], [3.82, 4.1, 34.04], [3.18, 4.99, 32.59], [1.69, 7.06, 32.24], [4.17, 6.36, 31.88], [3.52, 7.27, 30.45], [3.35, 4.76, 30.08], [1.87, 6.81, 29.74], [5.17, 4.98, 28.33], [3.69, 7.05, 27.92], [3.53, 4.51, 27.59], [2.88, 5.44, 26.18], [5.35, 4.74, 25.81], [3.98, 6.75, 25.56], [-5.4, 5.91, 36.67], [2.32, 8.91, 36.56], [-7.04, 5.45, 36.22], [0.18, 0.92, 34.75], [-5.25, 5.71, 34.33], [2.5, 8.68, 34.04], [1.86, 9.57, 32.59], [0.37, 0.65, 32.24], [-5.06, 5.45, 31.88], [-5.71, 6.36, 30.45], [2.03, 9.33, 30.07], [0.56, 0.4, 29.74], [-4.05, 4.05, 28.3], [-5.54, 6.13, 27.96], [2.22, 9.06, 27.58], [-6.4, 4.52, 26.22], [-3.86, 3.78, 25.75], [-5.32, 5.78, 25.69], [-0.12, 9.57, 36.67], [-0.31, 7.08, 36.56], [-1.77, 9.11, 36.22], [5.45, 4.58, 34.75], [0.02, 9.37, 34.33], [-0.14, 6.84, 34.04], [-0.78, 7.74, 32.59], [5.64, 4.31, 32.24], [0.21, 9.11, 31.88], [-0.44, 10.02, 30.45], [-0.6, 7.5, 30.08], [5.82, 4.07, 29.75], [1.22, 7.71, 28.29], [-0.27, 9.79, 27.98], [-0.43, 7.25, 27.59], [-1.14, 8.23, 26.3], [1.31, 7.51, 25.67], [-0.15, 9.62, 25.61]], "largest_force_eV_per_A": 0.053}, "notes_on_the_results": {"warnings": ["The joined cell has rearranged, moving an atom of Cu in CuBSe₂ by 1.8 Å, and another search could end elsewhere.", "The crystals have begun to react or mix, and the values include that. These atoms have lost at least half of their shortest bonds to their own crystal, and are bonded to the other: 1 Se of CuBSe₂ (from Cu to B)."]}, "run_times": ["structure search with the learned potential PET-MAD and D3 (204 atoms): 645 s on 16 vCPUs (AMD EPYC).", "r²SCAN+rVV10 potentials and edges of a bulk crystal in our DFT code (8 atoms): 9 s on 16 vCPUs (AMD EPYC).", "HSE06 band edges of a bulk crystal in our DFT code (8 atoms): 15 s on 16 vCPUs (AMD EPYC).", "r²SCAN+rVV10 relaxation of a slab in our DFT code, 5 runs (96 to 204 atoms): 75 to 470 s each on 16 vCPUs (AMD EPYC).", "r²SCAN+rVV10 single point of a slab in our DFT code, 5 runs (96 to 204 atoms): 87 to 526 s each on 16 vCPUs (AMD EPYC, Intel Xeon)."]}